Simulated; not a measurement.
{"material": "amorphous Si₅₆Mg₄₄ oxynitride with 28% N", "family": "silicate, aluminate and oxynitride glasses", "design": {"Al": 0, "Mg": 44, "Sr": 0, "La": 0, "Y": 0, "Sc": 0, "Ta": 0, "Ti": 0, "nitrogen": 28}, "nominal_atomic_percent": {"Si": 23.64, "Mg": 18.58, "O": 41.6, "N": 16.18}, "method": "One small cell of this glass, which a learned potential quenched from the melt. r²SCAN in the DFT code relaxed the atoms without spin, in a cell whose volume the potential had set, and HSE06 was run on the result. A gap lies between a cell's highest filled and lowest empty levels at Γ, so tail and defect states count. The formation energy is from the elements' crystals and O₂ and N₂ molecules, with no correction. The quench is many orders of magnitude faster than any real melt's, and the glass has no hydrogen or pores, so a deposited film may be denser or lighter. This composition may crystallise, unmix or lose nitrogen when it is really melted.", "check_against_measurements": "None of these values has been checked against measurements.", "atoms_in_the_cell": {"Mg": 14, "N": 12, "O": 32, "Si": 18}, "shows_crystalline_order": false, "formation_energy_ev_per_atom": -2.372, "r2scan_gap_ev": 3.348, "hse06_gap_ev": 4.272, "relaxation": {"converged": true, "steps": 6, "energy_change_ev": -0.079, "largest_force_left_ev_per_angstrom": 0.016}, "structure_from_the_learned_potential": {"cubic_cell_side_angstrom": 9.743, "positions_angstrom": {"Mg": [[3.484, 2.858, 1.991], [3.939, 8.611, 8.378], [7.1, 8.72, 3.703], [3.498, 4.768, 8.853], [0.42, 7.512, 2.794], [1.298, 9.728, 9.193], [0.419, 1.204, 2.41], [5.909, 5.433, 2.575], [0.146, 8.853, 5.472], [6.776, 1.938, 1.695], [9.482, 2.791, 9.397], [7.033, 1.055, 6.297], [2.185, 4.551, 6.151], [0.408, 6.175, 0.329]], "N": [[9.654, 0.875, 0.573], [6.753, 6.203, 7.323], [8.243, 3.947, 8.182], [3.453, 3.148, 7.395], [9.406, 2.93, 3.139], [6.607, 1.889, 9.403], [3.823, 9.58, 4.136], [7.354, 9.342, 1.796], [0.865, 3.114, 5.667], [2.149, 1.937, 3.353], [5.459, 7.707, 2.767], [6.666, 5.671, 4.501]], "O": [[5.014, 7.512, 5.502], [1.717, 6.282, 1.815], [7.156, 3.929, 2.025], [4.002, 4.823, 2.273], [5.678, 4.479, 9.085], [7.784, 9.159, 8.961], [8.937, 5.446, 5.873], [1.006, 9.283, 3.585], [8.604, 7.713, 4.421], [1.172, 7.382, 6.09], [1.953, 4.621, 3.929], [1.851, 8.005, 8.584], [4.554, 2.381, 4.999], [4.393, 6.651, 8.648], [5.308, 9.101, 0.15], [5.039, 1.779, 2.53], [9.541, 4.394, 0.857], [1.747, 0.553, 5.809], [2.771, 3.106, 0.155], [6.188, 2.887, 6.913], [3.124, 0.637, 8.864], [1.107, 1.899, 8.046], [3.116, 6.896, 3.855], [9.019, 0.795, 6.321], [6.506, 6.778, 0.5], [4.592, 4.897, 5.99], [9.413, 6.469, 8.186], [5.74, 0.065, 7.451], [9.509, 7.936, 0.981], [8.982, 5.634, 3.11], [1.954, 5.481, 7.852], [6.427, 0.594, 4.51]], "Si": [[8.265, 6.078, 4.538], [1.207, 6.905, 7.591], [2.246, 0.472, 4.208], [5.898, 6.137, 8.828], [2.771, 2.167, 8.551], [5.768, 6.084, 5.84], [8.347, 5.427, 7.401], [4.968, 1.14, 4.015], [6.368, 0.282, 8.907], [1.083, 3.159, 4.017], [6.732, 3.292, 8.48], [6.113, 8.232, 1.314], [8.629, 9.279, 0.651], [4.35, 7.933, 4.033], [8.753, 4.181, 2.259], [4.696, 3.268, 6.328], [0.655, 1.69, 6.425], [2.734, 5.648, 2.875]]}}, "structure_relaxed_by_dft": {"cubic_cell_side_angstrom": 9.743, "positions_angstrom": {"Mg": [[3.487, 2.829, 1.988], [3.943, 8.636, 8.36], [7.103, 8.694, 3.696], [3.505, 4.787, 8.851], [0.443, 7.526, 2.793], [1.304, 9.734, 9.211], [0.432, 1.217, 2.418], [5.889, 5.416, 2.579], [0.181, 8.853, 5.473], [6.785, 1.919, 1.695], [9.454, 2.768, 9.396], [7.045, 1.072, 6.296], [2.204, 4.548, 6.149], [0.306, 6.147, 0.372]], "N": [[9.639, 0.875, 0.584], [6.755, 6.2, 7.317], [8.244, 3.968, 8.193], [3.465, 3.146, 7.393], [9.387, 2.916, 3.171], [6.656, 1.889, 9.388], [3.826, 9.574, 4.138], [7.339, 9.349, 1.796], [0.88, 3.121, 5.693], [2.146, 1.952, 3.371], [5.439, 7.692, 2.766], [6.678, 5.705, 4.487]], "O": [[4.964, 7.484, 5.498], [1.694, 6.261, 1.791], [7.136, 3.919, 2.037], [3.972, 4.809, 2.288], [5.662, 4.495, 9.077], [7.788, 9.155, 8.96], [8.956, 5.469, 5.869], [1.025, 9.288, 3.586], [8.647, 7.72, 4.4], [1.195, 7.37, 6.079], [1.919, 4.634, 3.935], [1.864, 8.03, 8.558], [4.578, 2.368, 5.0], [4.398, 6.671, 8.632], [5.313, 9.11, 0.129], [5.045, 1.748, 2.53], [9.514, 4.351, 0.878], [1.74, 0.55, 5.805], [2.76, 3.113, 0.148], [6.201, 2.897, 6.915], [3.134, 0.652, 8.884], [1.114, 1.892, 8.056], [3.065, 6.913, 3.82], [9.036, 0.792, 6.334], [6.494, 6.784, 0.504], [4.603, 4.887, 5.971], [9.434, 6.474, 8.19], [5.742, 0.079, 7.44], [9.49, 7.931, 0.992], [8.978, 5.633, 3.097], [1.982, 5.491, 7.834], [6.44, 0.58, 4.513]], "Si": [[8.282, 6.087, 4.528], [1.234, 6.905, 7.583], [2.258, 0.485, 4.212], [5.899, 6.15, 8.824], [2.775, 2.176, 8.548], [5.778, 6.08, 5.835], [8.358, 5.44, 7.394], [4.989, 1.129, 4.02], [6.381, 0.282, 8.895], [1.068, 3.163, 4.039], [6.73, 3.304, 8.486], [6.091, 8.247, 1.317], [8.617, 9.28, 0.659], [4.324, 7.923, 4.023], [8.732, 4.157, 2.284], [4.713, 3.259, 6.33], [0.667, 1.693, 6.44], [2.7, 5.637, 2.866]]}}, "run_times": ["a learned potential's quench at 7 K/ps in LAMMPS, 4 melts to a run, 4 runs (398 to 405 atoms): 3,755 to 3,980 s each on 4 vCPUs (AMD EPYC).", "a learned potential's quench of 6 small cells in LAMMPS (76 atoms): 263 s on 4 vCPUs (AMD EPYC).", "r²SCAN relaxation, 6 runs (76 to 83 atoms): 20 to 39 s each on 16 vCPUs (Intel Xeon).", "r²SCAN single point, 6 runs (76 to 83 atoms): 8 to 13 s each on 16 vCPUs (Intel Xeon).", "HSE06 single point, 6 runs (76 to 83 atoms): 19 to 48 s each on 16 vCPUs (Intel Xeon)."]}